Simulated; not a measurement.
{"formula": "Zr2AtBr5", "space_group": "Amm2", "property": "orbital make-up of the electronic states", "method": {"name": "r²SCAN+rVV10, with Löwdin's projections of the states", "program": "our DFT code", "known_error": "In our tests on 61 crystals, our DFT code and VASP agreed within 0.05 eV on a centre and 1 point on a share nine times in ten, but another choice of orbitals often changes a share by 10 to 60% of itself, and typically moves a centre by 0.1 eV, or by 0.3 for an early metal's d and 0.7 for a metal's p."}, "notes": ["Our DFT code projects the states on free atoms' orbitals, made orthogonal by Löwdin's method, and our own script averages over energy, so counts and shares are approximate.", "A shell's centre is the mean energy of the middle 80% of its filled states, over all its element's atoms, and its marks are the means around their 10% and 90% points. Its count includes its share of the bonds, so a formally empty shell has one too.", "Energies are from the valence-band top, and states are counted down to −17 eV. A shell may have gaps between its marks, so its centre is a mean and needn't be a level. Weight in a distant band can pull a mark far out, and the centre too.", "The shares of the highest filled and the lowest empty state are means over any states that are degenerate with them. Those within 0.3 eV can differ, since a flatter band nearby can outweigh that state.", "The rest of the states lies in shells that aren't named, such as most elements' outer s, or in no orbital, as between the atoms. Most metals' empty p shells aren't projected on, so their neighbours' counts and shares take in part of that weight.", "These states are calculated without spin–orbit coupling, which would split At 6p and Br 4p.", "The remaining notes are on the crystal's structure and ground state.", "Nearly all the compounds of At from which the hull is built are copies of like elements' compounds, so a missing competing phase is likelier than usual.", "Spin–orbit coupling, left out unless a result names it, is strong in At. In our r²SCAN tests it raised four astatides' formation energies by 0.2 eV per At atom, lowered KAtF₄'s by as much, and narrowed the astatides' gaps by up to 0.9 eV."], "caution": "The crystal's structure or ground state is in some doubt; see the notes after the results.", "structure": {"cell": {"a": 6.309, "b": 11.714, "c": 7.123}, "sites": [["Zr", "4c", 0.2629, 0, 0], ["At", "2a", 0, 0, 0.3512], ["Br", "2b", 0.5, 0, 0.6854], ["Br", "4d", 0, 0.1585, 0.8453], ["Br", "4e", 0.5, 0.168, 0.1443]], "relaxed_in": "r²SCAN+rVV10", "starting_structure": "a guess, made by putting other elements into another crystal's structure, with its cell estimated from like compounds, by learned potentials and a fit to DFT's volumes"}, "values": {"filled_shells": {"Zr 4d": {"electrons_per_atom": 2.8, "centre_eV": null, "lower_mark_eV": null, "upper_mark_eV": -0.7}, "At 6p": {"electrons_per_atom": 5.2, "centre_eV": -3.4, "lower_mark_eV": -5.2, "upper_mark_eV": -2.5}, "Br 4p": {"electrons_per_atom": 5.3, "centre_eV": -4.78, "lower_mark_eV": -6.0, "upper_mark_eV": -3.5}}, "shares_within_0.3_eV_of_the_valence_band_top_percent": {"Zr 4d": 80, "Br 4p": 13, "At 6p": 4, "the rest": 3}, "shares_within_0.3_eV_of_the_conduction_band_bottom_percent": {"Zr 4d": 78, "Br 4p": 16, "At 6p": 2, "the rest": 4}, "shares_of_the_highest_filled_state_percent": {"Zr 4d": 80, "Br 4p": 12, "At 6p": 5, "the rest": 3}, "shares_of_the_lowest_empty_state_percent": {"Zr 4d": 75, "Br 4p": 15, "At 6p": 4, "the rest": 6}}, "ground_state": {"method": "r²SCAN+rVV10", "program": "our DFT code", "energy_above_hull_meV_per_atom": 7, "magnetic_order": "none"}, "notes_on_the_results": {"notes": ["Part of Zr 4d lies far down, among the s bands, which pull its lower mark down to −9.8 eV, and can pull its centre too, which comes out at −4.05 eV, so neither is given as a value.", "The remaining notes are on the crystal's structure and ground state.", "In r²SCAN+rVV10, a gap as narrow as this crystal's is often half the real one, or less."]}, "run_times": {"this_property": ["Our DFT code, r²SCAN+rVV10 single point with density of states (8 atoms, 5×5×5 k-mesh, 9×9×9 k-mesh for the density of states): 32 s on 16 vCPUs (Intel Xeon)."]}}